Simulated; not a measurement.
{"material": "Amm2 BaTiO₃(100) on P6₃/mmc CuAlO₂(10-10)", "family": "junctions of semiconductors and insulators", "design": {"substrate": "CuAlO2 P6_3/mmc", "film": "BaTiO3 Amm2", "fit": 1}, "method": "One abrupt interface between two stoichiometric slabs in vacuum, at 0 K, with the film strained to the substrate. The bulk runs that line the slabs up are on that build too, but HSE06's edges are from an earlier one, and keep the places that they have there against the middle of r²SCAN+rVV10's gap. Indices are on the axes of each space group's standard setting. Each crystal was relaxed beforehand in r²SCAN+rVV10 in VASP. The learned potential PET-MAD ranked its faces and endings, and with D3 chose the arrangement, and but for magnetic metals and some other magnets set the film's thinning and inner displacements and each slab's far face, which DFT at first holds as they are. On earlier builds of our DFT code (PAW, 480 eV, dipole correction), r²SCAN+rVV10 first relaxed up to 6 Å on each side of the interface, and the same atoms of each slab alone, for up to three pairs of endings. The reported pair is the one that then had the highest work of separation less the cost of its two cuts, which is the potential's less what the bare slabs gain in DFT. Our DFT code's own optimiser moved every atom of the film, in the joined cell and alone, and the substrate's outer layers in the joined cell. The bare substrate stayed as it was. Band edges are those of the unstrained bulk crystals in HSE06, plus any spin–orbit shift, lined up by the atoms' potentials in each slab's middle, and followed to the interface along any field there. The spin–orbit shifts of CuAlO₂ and BaTiO₃ are from r²SCAN in VASP.", "check_against_measurements": {"summary": "The valence offsets were compared with published measurements on 103 pairs, whatever face was measured, and the conduction offsets on 40, many of them derived from measured gaps. They were 0.91 and 0.93 eV off (root mean square). Half of the valence offsets were within 0.38 eV, but 19 missed by over 1 eV, and the worst by 3.9 eV. Sorted afterwards, those with a face that is said to be made neutral by a partly filled plane, or with a warning of a field, did no better than predicting no change, and those with a gap of over 6 eV were about 1.2 eV off. The work and the dipole are unchecked. About a fifth of the library was added after this comparison: most of its magnets, ordered alloys and semimetals, every crystal of over 24 atoms, and those with Pr, Nd or a noble gas.", "properties": {"valence offset": {"bar": "missed, with a mean error in a change of 0.92 eV, against a bar of 0.35 and 1.76 for predicting no change", "least_change_taken_as_resolved": "0.95 eV"}, "conduction offset": {"bar": "missed, with a mean error in a change of 0.70 eV, against a bar of 0.35 and 1.42 for predicting no change", "least_change_taken_as_resolved": "0.95 eV"}}}, "warnings": ["Nothing tests how far the two crystals would react in time, or whether this interface could be grown. Other faces, endings or oxygen contents can give very different values."], "caution": "Some of these results are doubtful; see the notes after them.", "substrate": {"formula": "CuAlO2", "space_group": "P6_3/mmc", "lattice_lengths_A": [2.834, 2.834, 11.297], "face": "(10-10)", "cells_in_the_ending": 1, "outer_planes_before_relaxing": "CuO₂, Al₂ at 0.8 Å, CuO₂ at 1.6 Å, CuO₂ at 2.5 Å", "on_the_relaxed_bare_face": "each element's outermost atom lies at a depth of 0.0 Å for Cu, 0.0 Å for O and 0.8 Å for Al", "hse06_gap_eV": 3.5, "r2scan_rvv10_gap_without_spin_orbit_coupling_eV": 2.25, "spin_orbit_coupling_included": true, "bare_ionisation_energy_eV": 6.14, "bare_electron_affinity_eV": 2.64}, "film": {"formula": "BaTiO3", "space_group": "Amm2", "lattice_lengths_A": [3.972, 5.668, 5.683], "face": "(100)", "cells_in_the_ending": 1, "outer_planes_before_relaxing": "TiO₂, BaO at 2.0 Å", "on_the_relaxed_bare_face": "each element's outermost atom lies at a depth of 0.0 Å for O, 0.1 Å for Ti and 1.9 Å for Ba", "note": "The lattice lengths are the unstrained crystal's, and the bare levels the strained film's.", "hse06_gap_eV": 3.52, "r2scan_rvv10_gap_without_spin_orbit_coupling_eV": 2.44, "spin_orbit_coupling_included": true, "bare_ionisation_energy_eV": 7.45, "bare_electron_affinity_eV": 3.93}, "fit": "4 cells of BaTiO₃(100) on 2 of CuAlO₂(10-10), with [001] along [1-210], in 64.0 Å² and 228 atoms; the film is strained by −0.3% and −0.4% in the plane, and started at +0.4% along its normal", "values": {"valence_offset_eV": -1.69, "conduction_offset_eV": -1.67, "work_of_separation_J_per_m2": 1.02, "shortest_distance_across_A": 1.92, "interface_dipole_eV": -0.38, "alignment": "staggered (type II), with the lower conduction edge in BaTiO₃ and the higher valence edge in CuAlO₂"}, "standard_errors": {}, "definitions": {"valence_offset_eV": "The film's valence edge less the substrate's.", "conduction_offset_eV": "The film's conduction edge less the substrate's.", "work_of_separation_J_per_m2": "The energy to part the interface into two relaxed slabs, with the film still strained.", "shortest_distance_across_A": "The shortest distance between an atom of the substrate and one of the film.", "interface_dipole_eV": "How far joining raises the film's levels against the substrate's, from where a common vacuum level puts them."}, "search": ["the learned potential PET-MAD, with D3's dispersion, relaxed 32 placings of 2 pairs of endings, and has a work of separation of 1.03 J/m² for this one", "CuAlO₂ ends, before relaxing and in one cell of its face, in CuO₂, Al₂ at 0.8 Å, CuO₂ at 1.6 Å, CuO₂ at 2.5 Å", "BaTiO₃ ends, before relaxing and in one cell of its face, in TiO₂, BaO at 2.0 Å"], "other_endings": ["ranked 0.45 J/m² behind, while the films were nearly rigid, was the pair with BaTiO₃ ending in BaO, TiO₂ at 2.0 Å", "only the first pair of endings had its film freed, so the others' values aren't given"], "bonding": "shortest distance across 1.92 Å (O–Al, the film's atom first); contacts within 1.17 times their covalent radii and 0.7 Å of both atoms' shortest: O–Al 3.1 per nm² at 1.92 Å, Ti–O 4.7 per nm² at 1.93–2.25 Å, Ti–Cu 3.1 per nm² at 2.58–3.24 Å", "structure": {"cell_A": [[5.667, 0.0, 0.0], [0.0, 11.297, 0.0], [0.0, 0.0, 51.84]], "symbols": "Cu O O Al Al Cu O O Cu O O Al Al Cu O O Cu O O Al Al Cu O O Cu O O Al Al Cu O O Cu O O Al Al Cu O O Cu O O Al Al Cu O O Cu O O Al Al Cu O O Cu O O Al Al Cu O O Cu O O Al Al Cu O O Cu O O Al Al Cu O O Cu O O Al Al Cu O O Cu O O Al Al Cu O O Cu O O Al Al Cu O O Cu O O Al Al Cu O O Cu O O Al Al Cu O O Cu O O Al Al Cu O O Ba O Ti O O Ba O Ti O O Ba O Ti O O Ba O Ti O O Ba O Ti O O Ba O Ti O O Ba O Ti O O Ba O Ti O O Ba O Ti O O Ba O Ti O O Ba O Ti O O Ba O Ti O O Ba O Ti O O Ba O Ti O O Ba O Ti O O Ba O Ti O O Ba O Ti O O Ba O Ti O O Ba O Ti O O Ba O Ti O O", "substrate_atoms": 128, "positions_from_the_learned_potential_A": [[0.0, 2.82, 6.68], [5.67, 0.96, 6.71], [5.66, 4.68, 6.71], [1.42, 0.2, 7.53], [1.42, 5.44, 7.53], [2.83, 8.47, 8.34], [2.83, 10.34, 8.24], [2.83, 6.6, 8.24], [1.42, 2.82, 9.21], [1.42, 0.97, 9.22], [1.42, 4.68, 9.22], [5.67, 11.27, 9.98], [5.67, 5.67, 9.97], [1.42, 8.47, 10.78], [1.42, 10.32, 10.79], [1.42, 6.62, 10.79], [0.0, 2.82, 11.62], [0.0, 0.96, 11.62], [5.67, 4.69, 11.62], [1.42, 0.0, 12.44], [1.42, 5.65, 12.44], [2.83, 8.47, 13.25], [2.83, 10.33, 13.25], [2.83, 6.61, 13.25], [1.42, 2.82, 14.07], [1.42, 0.96, 14.07], [1.42, 4.69, 14.07], [0.0, 0.0, 14.89], [0.0, 5.65, 14.89], [1.42, 8.47, 15.71], [1.42, 10.33, 15.71], [1.42, 6.61, 15.71], [0.0, 2.82, 16.53], [0.0, 0.96, 16.53], [0.0, 4.69, 16.53], [1.42, 0.0, 17.34], [1.42, 5.65, 17.34], [2.83, 8.47, 18.16], [2.83, 10.33, 18.16], [2.83, 6.61, 18.16], [1.42, 2.82, 18.98], [1.42, 0.96, 18.98], [1.42, 4.69, 18.98], [0.0, 0.0, 19.8], [0.0, 5.65, 19.8], [1.42, 8.47, 20.61], [1.42, 10.34, 20.62], [1.42, 6.61, 20.61], [5.66, 2.85, 21.45], [5.66, 0.98, 21.42], [0.0, 4.69, 21.46], [1.42, 0.05, 22.22], [1.42, 5.66, 22.32], [2.8, 8.47, 23.03], [2.82, 10.35, 23.03], [2.82, 6.62, 23.05], [1.42, 2.9, 23.9], [1.42, 1.04, 23.84], [1.42, 4.74, 24.04], [5.66, 11.28, 24.63], [5.65, 5.7, 24.88], [1.42, 8.77, 25.36], [1.42, 10.73, 25.6], [1.42, 6.82, 25.41], [2.83, 2.82, 6.68], [2.83, 0.96, 6.71], [2.83, 4.68, 6.71], [4.25, 0.2, 7.53], [4.25, 5.44, 7.53], [5.66, 8.47, 8.34], [5.67, 10.34, 8.24], [5.66, 6.6, 8.24], [4.25, 2.82, 9.21], [4.25, 0.97, 9.22], [4.25, 4.68, 9.22], [2.83, 11.27, 9.98], [2.83, 5.67, 9.97], [4.25, 8.47, 10.78], [4.25, 10.32, 10.79], [4.25, 6.62, 10.79], [2.83, 2.82, 11.62], [2.83, 0.96, 11.62], [2.83, 4.69, 11.62], [4.25, 0.0, 12.44], [4.25, 5.65, 12.44], [5.67, 8.47, 13.25], [5.67, 10.33, 13.25], [5.67, 6.61, 13.25], [4.25, 2.82, 14.07], [4.25, 0.96, 14.07], [4.25, 4.69, 14.07], [2.83, 0.0, 14.89], [2.83, 5.65, 14.89], [4.25, 8.47, 15.71], [4.25, 10.33, 15.71], [4.25, 6.61, 15.71], [2.83, 2.82, 16.53], [2.83, 0.96, 16.53], [2.83, 4.69, 16.53], [4.25, 0.0, 17.34], [4.25, 5.65, 17.34], [5.67, 8.47, 18.16], [5.67, 10.33, 18.16], [5.67, 6.61, 18.16], [4.25, 2.82, 18.98], [4.25, 0.96, 18.98], [4.25, 4.69, 18.98], [2.83, 0.0, 19.8], [2.83, 5.65, 19.8], [4.25, 8.46, 20.61], [4.25, 10.33, 20.61], [4.25, 6.61, 20.61], [2.84, 2.85, 21.45], [2.85, 0.98, 21.42], [2.83, 4.69, 21.46], [4.25, 0.02, 22.21], [4.25, 5.66, 22.31], [0.04, 8.47, 23.03], [0.01, 10.35, 23.03], [0.01, 6.62, 23.05], [4.25, 2.86, 23.87], [4.25, 1.0, 23.93], [4.25, 4.68, 24.0], [2.85, 11.28, 24.63], [2.86, 5.7, 24.88], [4.25, 8.52, 25.12], [4.25, 10.36, 25.44], [4.25, 6.75, 25.33], [1.42, 9.42, 45.11], [4.25, 9.34, 45.16], [4.25, 9.45, 43.25], [2.85, 10.76, 43.25], [2.82, 7.93, 43.25], [1.42, 9.42, 41.21], [4.25, 9.34, 41.23], [4.26, 9.5, 39.2], [2.85, 10.73, 39.26], [2.79, 7.92, 39.26], [1.42, 9.42, 37.24], [4.25, 9.35, 37.28], [4.26, 9.5, 35.21], [2.85, 10.73, 35.27], [2.79, 7.92, 35.27], [1.42, 9.42, 33.25], [4.25, 9.35, 33.3], [4.25, 9.52, 31.27], [2.86, 10.78, 31.31], [2.79, 7.86, 31.29], [1.42, 9.43, 29.4], [4.25, 9.28, 29.46], [4.25, 9.63, 27.48], [2.88, 10.75, 27.72], [2.81, 8.02, 27.48], [1.42, 3.77, 45.11], [4.25, 3.69, 45.16], [4.25, 3.8, 43.25], [2.85, 5.11, 43.25], [2.82, 2.29, 43.25], [1.42, 3.77, 41.21], [4.25, 3.7, 41.23], [4.26, 3.85, 39.2], [2.85, 5.08, 39.26], [2.79, 2.28, 39.26], [1.42, 3.78, 37.24], [4.25, 3.7, 37.28], [4.26, 3.85, 35.21], [2.85, 5.08, 35.27], [2.79, 2.28, 35.27], [1.42, 3.78, 33.25], [4.25, 3.7, 33.3], [4.25, 3.82, 31.38], [2.87, 5.05, 31.24], [2.83, 2.32, 31.28], [1.42, 3.75, 28.96], [4.25, 3.76, 28.9], [4.25, 3.67, 27.07], [2.88, 4.86, 26.63], [2.8, 2.05, 27.03], [4.25, 0.95, 45.11], [1.42, 0.87, 45.16], [1.42, 0.98, 43.25], [0.01, 2.28, 43.25], [5.65, 10.76, 43.25], [4.25, 0.94, 41.21], [1.42, 0.87, 41.23], [1.42, 1.03, 39.2], [0.02, 2.26, 39.26], [5.63, 10.75, 39.26], [4.25, 0.95, 37.24], [1.42, 0.88, 37.28], [1.42, 1.03, 35.21], [0.02, 2.26, 35.27], [5.63, 10.75, 35.27], [4.25, 0.95, 33.25], [1.42, 0.88, 33.3], [1.42, 1.06, 31.25], [0.01, 2.32, 31.28], [5.65, 10.78, 31.31], [4.25, 1.04, 29.26], [1.42, 1.03, 29.33], [1.42, 0.87, 27.35], [0.04, 2.04, 27.03], [5.63, 10.75, 27.72], [4.25, 6.59, 45.11], [1.42, 6.52, 45.16], [1.42, 6.63, 43.25], [0.01, 7.93, 43.25], [5.65, 5.11, 43.25], [4.25, 6.59, 41.21], [1.42, 6.52, 41.23], [1.42, 6.67, 39.2], [0.02, 7.91, 39.26], [5.63, 5.1, 39.26], [4.25, 6.6, 37.24], [1.42, 6.53, 37.28], [1.42, 6.67, 35.21], [0.02, 7.91, 35.27], [5.63, 5.1, 35.27], [4.25, 6.6, 33.25], [1.42, 6.53, 33.3], [1.42, 6.63, 31.26], [0.04, 7.86, 31.29], [5.63, 5.05, 31.24], [4.25, 6.55, 29.2], [1.42, 6.38, 29.23], [1.42, 6.91, 27.34], [0.03, 8.02, 27.48], [5.61, 4.86, 26.62]], "relaxed_positions_A": [[0.0, 2.82, 6.68], [5.67, 0.96, 6.71], [5.66, 4.68, 6.71], [1.42, 0.2, 7.53], [1.42, 5.44, 7.53], [2.83, 8.47, 8.34], [2.83, 10.34, 8.24], [2.83, 6.6, 8.24], [1.42, 2.82, 9.21], [1.42, 0.97, 9.22], [1.42, 4.68, 9.22], [5.67, 11.27, 9.98], [5.67, 5.67, 9.97], [1.42, 8.47, 10.78], [1.42, 10.32, 10.79], [1.42, 6.62, 10.79], [0.0, 2.82, 11.62], [0.0, 0.96, 11.62], [5.67, 4.69, 11.62], [1.42, 0.0, 12.44], [1.42, 5.65, 12.44], [2.83, 8.47, 13.25], [2.83, 10.33, 13.25], [2.83, 6.61, 13.25], [1.42, 2.82, 14.07], [1.42, 0.96, 14.07], [1.42, 4.69, 14.07], [0.0, 0.0, 14.89], [0.0, 5.65, 14.89], [1.42, 8.47, 15.71], [1.42, 10.33, 15.71], [1.42, 6.61, 15.71], [0.0, 2.82, 16.53], [0.0, 0.96, 16.53], [0.0, 4.69, 16.53], [1.42, 0.0, 17.34], [1.42, 5.65, 17.34], [2.83, 8.47, 18.16], [2.83, 10.33, 18.16], [2.83, 6.61, 18.16], [1.42, 2.82, 18.98], [1.42, 0.96, 18.98], [1.42, 4.69, 18.98], [0.0, 0.0, 19.8], [0.0, 5.65, 19.8], [1.42, 8.47, 20.61], [1.42, 10.34, 20.62], [1.42, 6.61, 20.61], [5.66, 2.84, 21.44], [5.66, 0.98, 21.42], [-0.0, 4.69, 21.46], [1.42, 0.05, 22.22], [1.42, 5.66, 22.31], [2.79, 8.47, 23.01], [2.82, 10.36, 23.04], [2.82, 6.62, 23.05], [1.42, 2.9, 23.87], [1.42, 1.04, 23.85], [1.42, 4.73, 24.02], [5.66, 11.29, 24.64], [5.64, 5.69, 24.87], [1.42, 8.75, 25.36], [1.42, 10.71, 25.59], [1.42, 6.81, 25.41], [2.83, 2.82, 6.68], [2.83, 0.96, 6.71], [2.83, 4.68, 6.71], [4.25, 0.2, 7.53], [4.25, 5.44, 7.53], [5.66, 8.47, 8.34], [5.67, 10.34, 8.24], [5.66, 6.6, 8.24], [4.25, 2.82, 9.21], [4.25, 0.97, 9.22], [4.25, 4.68, 9.22], [2.83, 11.27, 9.98], [2.83, 5.67, 9.97], [4.25, 8.47, 10.78], [4.25, 10.32, 10.79], [4.25, 6.62, 10.79], [2.83, 2.82, 11.62], [2.83, 0.96, 11.62], [2.83, 4.69, 11.62], [4.25, 0.0, 12.44], [4.25, 5.65, 12.44], [5.67, 8.47, 13.25], [5.67, 10.33, 13.25], [5.67, 6.61, 13.25], [4.25, 2.82, 14.07], [4.25, 0.96, 14.07], [4.25, 4.69, 14.07], [2.83, 0.0, 14.89], [2.83, 5.65, 14.89], [4.25, 8.47, 15.71], [4.25, 10.33, 15.71], [4.25, 6.61, 15.71], [2.83, 2.82, 16.53], [2.83, 0.96, 16.53], [2.83, 4.69, 16.53], [4.25, 0.0, 17.34], [4.25, 5.65, 17.34], [5.67, 8.47, 18.16], [5.67, 10.33, 18.16], [5.67, 6.61, 18.16], [4.25, 2.82, 18.98], [4.25, 0.96, 18.98], [4.25, 4.69, 18.98], [2.83, 0.0, 19.8], [2.83, 5.65, 19.8], [4.25, 8.46, 20.61], [4.25, 10.33, 20.62], [4.25, 6.61, 20.61], [2.84, 2.84, 21.44], [2.84, 0.98, 21.42], [2.83, 4.69, 21.46], [4.25, 0.01, 22.22], [4.25, 5.67, 22.3], [0.04, 8.47, 23.01], [0.01, 10.36, 23.04], [0.01, 6.62, 23.05], [4.25, 2.86, 23.84], [4.25, 1.0, 23.94], [4.25, 4.68, 23.98], [2.84, 11.29, 24.64], [2.86, 5.69, 24.87], [4.25, 8.52, 25.12], [4.25, 10.36, 25.45], [4.25, 6.74, 25.32], [1.42, 9.38, 45.13], [4.25, 9.33, 45.18], [4.25, 9.42, 43.27], [2.85, 10.74, 43.26], [2.82, 7.92, 43.27], [1.42, 9.39, 41.22], [4.25, 9.33, 41.25], [4.25, 9.46, 39.24], [2.86, 10.72, 39.26], [2.81, 7.89, 39.26], [1.42, 9.39, 37.25], [4.25, 9.32, 37.28], [4.25, 9.46, 35.24], [2.86, 10.72, 35.27], [2.81, 7.88, 35.27], [1.42, 9.38, 33.26], [4.25, 9.3, 33.32], [4.25, 9.48, 31.27], [2.86, 10.74, 31.32], [2.79, 7.82, 31.3], [1.42, 9.38, 29.42], [4.25, 9.24, 29.46], [4.25, 9.6, 27.47], [2.87, 10.7, 27.74], [2.81, 7.99, 27.47], [1.42, 3.73, 45.14], [4.25, 3.68, 45.2], [4.25, 3.77, 43.32], [2.86, 5.09, 43.27], [2.83, 2.27, 43.27], [1.42, 3.73, 41.23], [4.25, 3.68, 41.23], [4.25, 3.8, 39.32], [2.86, 5.06, 39.26], [2.82, 2.25, 39.26], [1.42, 3.74, 37.27], [4.25, 3.67, 37.24], [4.25, 3.81, 35.36], [2.86, 5.06, 35.28], [2.82, 2.25, 35.27], [1.42, 3.74, 33.27], [4.25, 3.7, 33.24], [4.25, 3.79, 31.41], [2.86, 5.02, 31.21], [2.83, 2.28, 31.27], [1.42, 3.74, 28.93], [4.25, 3.71, 28.81], [4.25, 3.62, 27.0], [2.89, 4.82, 26.58], [2.8, 1.98, 26.96], [4.25, 0.89, 45.13], [1.42, 0.86, 45.18], [1.42, 0.95, 43.28], [0.01, 2.27, 43.27], [5.66, 10.74, 43.26], [4.25, 0.9, 41.22], [1.42, 0.86, 41.25], [1.42, 0.98, 39.25], [0.02, 2.25, 39.26], [5.65, 10.72, 39.26], [4.25, 0.9, 37.26], [1.42, 0.86, 37.27], [1.42, 0.99, 35.24], [0.02, 2.25, 35.27], [5.65, 10.72, 35.27], [4.25, 0.91, 33.27], [1.42, 0.89, 33.29], [1.42, 1.04, 31.24], [0.01, 2.28, 31.27], [5.65, 10.74, 31.32], [4.25, 1.02, 29.24], [1.42, 1.01, 29.31], [1.42, 0.82, 27.34], [0.03, 1.98, 26.97], [5.63, 10.7, 27.74], [4.25, 6.58, 45.14], [1.42, 6.5, 45.18], [1.42, 6.6, 43.28], [0.02, 7.91, 43.27], [5.65, 5.09, 43.27], [4.25, 6.57, 41.23], [1.42, 6.5, 41.25], [1.42, 6.63, 39.25], [0.03, 7.89, 39.26], [5.64, 5.06, 39.26], [4.25, 6.57, 37.27], [1.42, 6.49, 37.27], [1.42, 6.62, 35.26], [0.03, 7.88, 35.27], [5.64, 5.06, 35.28], [4.25, 6.57, 33.27], [1.42, 6.44, 33.28], [1.42, 6.57, 31.27], [0.04, 7.82, 31.3], [5.64, 5.02, 31.21], [4.25, 6.5, 29.2], [1.42, 6.35, 29.21], [1.42, 6.89, 27.33], [0.02, 7.99, 27.47], [5.61, 4.82, 26.58]], "largest_force_eV_per_A": 0.027}, "notes_on_the_results": {"warnings": ["The crystals have begun to react or mix, and the values include that. These atoms have lost at least half of their shortest bonds to their own crystal, and are bonded to the other: 1 O of BaTiO₃ (from Ti to Al).", "The film is thin, and has vacuum above it, so one under an electrode could keep more polarisation. Where the cell is wide enough, it may have lost its field by splitting into columns that are polarised in opposite directions, in a pattern that depends on the cell and can differ between the joined cell and the film alone. The comparison with measurements had nearly rigid films, and doesn't test a freed one.", "The pairs of endings were ranked with nearly rigid films, and another could come first if its film were freed too. The standard errors don't allow for that, or for a tie."]}, "run_times": ["structure search with the learned potential PET-MAD and D3 (228 atoms): 601 s on 16 vCPUs (Intel Xeon).", "r²SCAN+rVV10 potentials and edges of a bulk crystal in our DFT code, 2 runs (5 to 8 atoms): 6 to 17 s each on 16 vCPUs (Intel Xeon).", "HSE06 band edges of a bulk crystal in our DFT code, 2 runs (5 to 8 atoms): 10 to 19 s each on 16 vCPUs (Intel Xeon).", "r²SCAN+rVV10 relaxation of a slab in our DFT code, 5 runs (100 to 228 atoms): 194 to 2,855 s each on 16 vCPUs (AMD EPYC, Intel Xeon).", "r²SCAN+rVV10 single point of a slab in our DFT code, 5 runs (100 to 228 atoms): 51 to 568 s each on 16 vCPUs (Intel Xeon).", "r²SCAN+rVV10 single point of a slab in our DFT code, 2 runs (228 atoms): 227 to 463 s each on 16 vCPUs (AMD EPYC, Intel Xeon).", "r²SCAN+rVV10 single point of a slab in our DFT code, 3 runs (100 to 128 atoms): 82 to 235 s each on 8 vCPUs (Intel Xeon).", "potentials and band edges of a bulk crystal in our DFT code, in r²SCAN+rVV10, 2 runs (5 to 8 atoms): 5 to 6 s each on 16 vCPUs (AMD EPYC, Intel Xeon).", "r²SCAN+rVV10 relaxation of a slab in our DFT code, by its own optimiser, 2 runs (100 to 228 atoms): 145 to 422 s each on 32 vCPUs (Intel Xeon).", "HSE06 band edges of CuAlO₂, at listed points and over the zone, in our DFT code (8 atoms): 14 s on 16 vCPUs (Intel Xeon).", "HSE06 band edges of BaTiO₃, at listed points and over the zone, in our DFT code (5 atoms): 12 s on 16 vCPUs (Intel Xeon)."]}